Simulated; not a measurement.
{"material": "P6₃/mcm Nb₅N₆(0001) on P-3m1 Mg₃Sb₂(0001)", "family": "metals on semiconductors and insulators", "design": {"substrate": "Mg3Sb2", "film": "Nb5N6", "fit": 1}, "method": "One abrupt interface between two stoichiometric slabs in vacuum, at 0 K, with the film strained to the substrate. Indices are on the axes of each space group's standard setting. Each crystal was relaxed beforehand in r²SCAN+rVV10 in VASP. The learned potential PET-MAD ranked its faces and endings, and with D3 chose the arrangement, and but for magnetic metals and some other magnets set the film's thinning and inner displacements and each slab's far face, which DFT holds as they are. r²SCAN+rVV10 in our DFT code (PAW, 480 eV, dipole correction) relaxed up to 6 Å on each side of the interface, and the same atoms of each slab alone, for up to three pairs of endings. The values are those of the pair with the highest work of separation less the cost of its two cuts, which is the potential's less what the bare slabs gain in DFT. Band edges are those of the unstrained bulk crystals in HSE06, plus any spin–orbit shift from r²SCAN in VASP, lined up by the atoms' potentials in each slab's middle, and followed to the interface along any field there.", "check_against_measurements": {"summary": "The barriers were compared with published measurements on 249 pairs, whatever face was measured and with a pair's two barriers related by its measured gap, and were 0.45 eV off for electrons and 0.53 for holes (root mean square), with the largest misses on wide gaps. Their differences between two substrates under one metal beat predicting none, though for electrons only narrowly without the gaps of over 5 eV, but those between two metals on one substrate didn't: they were 0.44 eV off against 0.38, though 70% of those measured at 0.2 eV or more had the right sign. The works were compared with those of 62 pairs, mostly from liquid drops on ceramics or glass and then raised by 28% (the median by which the solid metals' calculated surface energies exceed their liquids' measured surface tensions), and were 0.76 J/m² too high on average, most of all on nitrides, SiC and diamond, and their differences were worse than predicting none (1.04 against 0.54 J/m²). The dipole is unchecked. Where two metals' barriers were calculated to differ by 0.65 eV or more, the measured difference was typically a third of that, so a ranking of metals is the calculation's, and may not hold in real contacts. The 25 electron barriers that were calculated at 0.6 eV or less, with 1.5 eV or more for holes, were 0.5 eV too low on average. About a fifth of the library was added after this comparison: most of its magnets, ordered alloys and semimetals, every crystal of over 24 atoms, and those with Pr, Nd or a noble gas. Eleven electron barriers with those metals, seven of them Cr's, were then 0.77 eV off, or 0.43 without Cr on BN, which was 2.2 eV too low. Three more were stopped unfinished.", "properties": {"electron barrier": {"bar": "missed, with an error in a change of substrate of 0.63 eV, against a bar of 0.40 and 1.31 for predicting no change", "least_change_taken_as_resolved": "0.65 eV"}, "hole barrier": {"bar": "missed, with an error in a change of substrate of 0.80 eV, against a bar of 0.40 and 1.71 for predicting no change", "least_change_taken_as_resolved": "0.8 eV"}}, "failed": {"a barrier's change between two metals on one substrate": "an error of 0.44 eV, against a bar of 0.40 and 0.38 for predicting no change", "work of separation": "an error in a change of 1.04 J/m², against a bar of 0.45 and 0.54 for predicting no change"}}, "known_limit": "Against measurements of liquid metals on crystals with a gap, this method's works of separation did worse than predicting no change. They are those of ideal, clean faces, and can be many times the measured ones, above all on diamond, SiC and nitrides.", "warnings": ["Nothing tests how far the two crystals would react in time, or whether this interface could be grown. Other faces, endings or oxygen contents can give very different values."], "caution": "Some of these results are doubtful; see the notes after them.", "substrate": {"formula": "Mg3Sb2", "space_group": "P-3m1", "lattice_lengths_A": [4.559, 4.559, 7.203], "face": "(0001)", "cells_in_the_ending": 1, "outer_planes_before_relaxing": "Mg, Sb at 1.0 Å, Mg at 2.6 Å", "on_the_relaxed_bare_face": "each element's outermost atom lies at a depth of 0.0 Å for Mg and 0.7 Å for Sb", "hse06_gap_eV": 0.52, "r2scan_rvv10_gap_without_spin_orbit_coupling_eV": 0.54, "spin_orbit_coupling_included": true, "bare_ionisation_energy_eV": 3.56, "bare_electron_affinity_eV": 3.05}, "film": {"formula": "Nb5N6", "space_group": "P6_3/mcm", "lattice_lengths_A": [5.2, 5.2, 10.387], "face": "(0001)", "cells_in_the_ending": 1, "outer_planes_before_relaxing": "Nb, N₃ at 1.3 Å, Nb₃ at 2.6 Å (the cut goes through a plane of Nb₂, and leaves it partly filled, with Nb)", "on_the_relaxed_bare_face": "each element's outermost atom lies at a depth of 0.0 Å for Nb and 0.9 Å for N", "note": "The lattice lengths are the unstrained crystal's, and the bare levels the strained film's.", "bare_work_function_eV": 3.49}, "fit": "3 cells of Nb₅N₆(0001) on 4 of Mg₃Sb₂(0001), with [01-10] along [11-20], in 72.0 Å² and 179 atoms; the film is strained by +1.2% and +1.2% in the plane and −0.7% along its normal", "values": {"electron_barrier_eV": 0.03, "hole_barrier_eV": 0.49, "work_of_separation_J_per_m2": 1.99, "shortest_distance_across_A": 2.07, "interface_dipole_eV": 0.42}, "standard_errors": {}, "definitions": {"electron_barrier_eV": "The substrate's conduction edge less the Fermi level.", "hole_barrier_eV": "The Fermi level less the substrate's valence edge.", "work_of_separation_J_per_m2": "The energy to part the interface into two relaxed slabs, with the film still strained.", "shortest_distance_across_A": "The shortest distance between an atom of the substrate and one of the film.", "interface_dipole_eV": "How far joining raises the film's levels against the substrate's, from where a common vacuum level puts them."}, "search": ["the learned potential PET-MAD, with D3's dispersion, relaxed 32 placings, and has a work of separation of 2.28 J/m² for this one", "Mg₃Sb₂ ends, before relaxing and in one cell of its face, in Mg, Sb at 1.0 Å, Mg at 2.6 Å", "Nb₅N₆ ends, before relaxing and in one cell of its face, in Nb, N₃ at 1.3 Å, Nb₃ at 2.6 Å (the cut goes through a plane of Nb₂, and leaves it partly filled, with Nb)"], "other_endings": [], "bonding": "shortest distance across 2.07 Å (N–Mg, the film's atom first); contacts within 1.17 times their covalent radii and 0.7 Å of both atoms' shortest: N–Mg 12.5 per nm² at 2.07–2.25 Å, Nb–Sb 6.9 per nm² at 2.79–3.47 Å, Nb–Mg 1.4 per nm² at 3.25 Å", "structure": {"cell_A": [[9.118, 0.0, 0.0], [-4.559, 7.897, 0.0], [0.0, 0.0, 56.0]], "symbols": "Mg Sb Mg Sb Mg Mg Sb Mg Sb Mg Mg Sb Mg Sb Mg Mg Sb Mg Sb Mg Mg Sb Mg Sb Mg Mg Sb Mg Sb Mg Mg Sb Mg Sb Mg Mg Sb Mg Sb Mg Mg Sb Mg Sb Mg Mg Sb Mg Sb Mg Mg Sb Mg Sb Mg Mg Sb Mg Sb Mg Mg Sb Mg Sb Mg Mg Sb Mg Sb Mg Mg Sb Mg Sb Mg Mg Sb Mg Sb Mg Nb N N N Nb Nb Nb N N N Nb Nb N N N Nb Nb Nb N N N Nb Nb N N N Nb Nb Nb N N N Nb Nb N N N Nb Nb Nb N N N Nb Nb N N N Nb Nb Nb N N N Nb Nb N N N Nb Nb Nb N N N Nb Nb N N N Nb Nb Nb N N N Nb Nb N N N Nb Nb Nb N N N Nb Nb N N N Nb Nb Nb N N N Nb", "substrate_atoms": 80, "positions_from_the_learned_potential_A": [[2.28, 1.32, 6.58], [-0.0, 2.64, 7.29], [0.01, 0.0, 9.03], [2.28, 1.32, 10.62], [0.0, 2.63, 11.62], [2.28, 1.32, 13.54], [0.0, 2.63, 14.55], [0.0, 0.0, 16.18], [2.28, 1.32, 17.82], [0.0, 2.63, 18.83], [2.28, 1.32, 20.74], [0.0, 2.63, 21.75], [0.0, 0.0, 23.39], [2.28, 1.32, 25.03], [0.0, 2.63, 26.03], [2.28, 1.32, 27.95], [0.0, 2.67, 28.98], [0.0, 0.04, 30.5], [1.73, 1.15, 32.54], [0.33, 4.39, 34.39], [-0.0, 5.27, 6.58], [-2.28, 6.59, 7.29], [-2.27, 3.95, 9.03], [0.0, 5.26, 10.62], [-2.28, 6.58, 11.62], [0.0, 5.26, 13.54], [-2.28, 6.58, 14.55], [-2.28, 3.95, 16.18], [0.0, 5.26, 17.82], [-2.28, 6.58, 18.83], [0.0, 5.26, 20.74], [-2.28, 6.58, 21.75], [-2.28, 3.95, 23.39], [0.0, 5.26, 25.03], [-2.28, 6.58, 26.03], [0.0, 5.26, 27.95], [-2.3, 6.58, 28.95], [6.8, 3.97, 30.63], [-0.42, 5.69, 32.15], [4.93, 7.06, 34.22], [6.84, 1.32, 6.58], [4.56, 2.64, 7.29], [4.57, 0.0, 9.03], [6.84, 1.32, 10.62], [4.56, 2.63, 11.62], [6.84, 1.32, 13.54], [4.56, 2.63, 14.55], [4.56, 0.0, 16.18], [6.84, 1.32, 17.82], [4.56, 2.63, 18.83], [6.84, 1.32, 20.74], [4.56, 2.63, 21.75], [4.56, 0.0, 23.39], [6.84, 1.32, 25.03], [4.56, 2.63, 26.03], [6.84, 1.32, 27.95], [4.55, 2.6, 29.01], [0.15, 7.76, 30.25], [6.85, 1.27, 32.03], [4.27, 2.31, 32.18], [4.56, 5.27, 6.58], [2.28, 6.59, 7.29], [2.29, 3.95, 9.03], [4.56, 5.26, 10.62], [2.28, 6.58, 11.62], [4.56, 5.26, 13.54], [2.28, 6.58, 14.55], [2.28, 3.95, 16.18], [4.56, 5.26, 17.82], [2.28, 6.58, 18.83], [4.56, 5.26, 20.74], [2.28, 6.58, 21.75], [2.28, 3.95, 23.39], [4.56, 5.26, 25.03], [2.28, 6.58, 26.03], [4.56, 5.26, 27.95], [2.32, 6.57, 28.88], [1.58, 3.86, 31.18], [4.11, 5.19, 32.03], [1.79, 7.09, 34.05], [7.94, 1.78, 49.42], [6.47, 2.62, 48.55], [7.95, 0.09, 48.54], [0.28, 2.64, 48.55], [-2.75, 6.13, 47.2], [-1.19, 3.6, 47.2], [0.4, 0.89, 47.2], [0.3, 2.67, 45.9], [6.43, 2.62, 45.9], [7.97, 0.06, 45.9], [4.9, 7.05, 44.64], [7.94, 1.78, 44.63], [-1.13, 3.52, 43.38], [-2.7, 6.22, 43.38], [0.29, 0.87, 43.38], [6.42, 2.7, 42.05], [0.37, 2.64, 42.06], [7.9, 0.01, 42.05], [-2.71, 6.22, 40.73], [0.29, 0.88, 40.73], [-1.13, 3.52, 40.73], [7.94, 1.78, 39.48], [4.9, 7.05, 39.46], [6.43, 2.61, 38.23], [7.97, 0.06, 38.18], [0.31, 2.67, 38.21], [-2.72, 6.13, 36.94], [-1.2, 3.59, 36.94], [0.38, 0.92, 36.88], [0.26, 2.7, 35.55], [6.45, 2.64, 35.58], [7.94, 0.05, 35.43], [7.86, 1.84, 34.57], [3.38, 4.41, 49.42], [1.91, 5.25, 48.55], [3.39, 2.73, 48.54], [4.83, 5.27, 48.55], [6.37, 0.87, 47.2], [3.36, 6.23, 47.2], [4.96, 3.52, 47.2], [4.85, 5.3, 45.9], [1.87, 5.26, 45.9], [3.41, 2.7, 45.9], [4.9, 1.78, 44.64], [3.38, 4.42, 44.63], [3.43, 6.15, 43.38], [6.42, 0.96, 43.38], [4.85, 3.51, 43.38], [1.86, 5.34, 42.05], [4.93, 5.27, 42.06], [3.34, 2.64, 42.05], [6.41, 0.96, 40.73], [4.85, 3.51, 40.73], [3.43, 6.15, 40.73], [3.37, 4.41, 39.48], [4.89, 1.78, 39.46], [1.87, 5.26, 38.19], [3.41, 2.68, 38.21], [4.85, 5.31, 38.23], [6.39, 0.87, 36.89], [3.35, 6.21, 36.92], [4.96, 3.52, 36.93], [4.88, 5.32, 35.58], [1.91, 5.28, 35.43], [3.43, 2.69, 35.58], [3.5, 4.37, 34.61], [-1.18, 7.05, 49.42], [-2.65, 7.89, 48.55], [-1.17, 5.36, 48.54], [4.83, 0.01, 48.55], [1.81, 3.5, 47.2], [3.36, 0.97, 47.2], [0.4, 6.15, 47.2], [4.85, 0.04, 45.9], [-2.68, 7.89, 45.9], [-1.15, 5.33, 45.9], [0.34, 4.41, 44.64], [-1.18, 7.05, 44.63], [3.43, 0.89, 43.38], [1.86, 3.59, 43.38], [0.29, 6.14, 43.38], [1.86, 0.07, 42.05], [4.93, 0.0, 42.06], [-1.22, 5.28, 42.05], [1.85, 3.59, 40.73], [0.29, 6.14, 40.73], [3.43, 0.88, 40.73], [-1.19, 7.05, 39.48], [0.34, 4.41, 39.46], [1.86, 0.01, 38.22], [-1.15, 5.33, 38.23], [4.85, 0.06, 38.19], [1.84, 3.5, 36.9], [3.36, 0.96, 36.88], [0.38, 6.18, 36.92], [0.3, 7.88, 35.47], [-2.72, 7.86, 35.6], [-1.17, 5.36, 35.57], [-1.21, 7.07, 34.56]], "relaxed_positions_A": [[2.28, 1.32, 6.58], [-0.0, 2.64, 7.29], [0.01, 0.0, 9.03], [2.28, 1.32, 10.62], [0.0, 2.63, 11.62], [2.28, 1.32, 13.54], [0.0, 2.63, 14.55], [0.0, 0.0, 16.18], [2.28, 1.32, 17.82], [0.0, 2.63, 18.83], [2.28, 1.32, 20.74], [0.0, 2.63, 21.75], [0.0, 0.0, 23.39], [2.28, 1.32, 25.03], [0.0, 2.63, 26.03], [2.28, 1.32, 27.95], [-0.02, 2.67, 28.96], [-0.02, 0.09, 30.57], [1.61, 1.34, 32.67], [0.39, 4.31, 34.38], [-0.0, 5.27, 6.58], [-2.28, 6.59, 7.29], [-2.27, 3.95, 9.03], [0.0, 5.26, 10.62], [-2.28, 6.58, 11.62], [0.0, 5.26, 13.54], [-2.28, 6.58, 14.55], [-2.28, 3.95, 16.18], [0.0, 5.26, 17.82], [-2.28, 6.58, 18.83], [0.0, 5.26, 20.74], [-2.28, 6.58, 21.75], [-2.28, 3.95, 23.39], [0.0, 5.26, 25.03], [-2.28, 6.58, 26.03], [0.0, 5.26, 27.95], [-2.31, 6.59, 28.95], [6.78, 4.02, 30.67], [-0.46, 5.8, 32.2], [4.98, 7.02, 34.29], [6.84, 1.32, 6.58], [4.56, 2.64, 7.29], [4.57, 0.0, 9.03], [6.84, 1.32, 10.62], [4.56, 2.63, 11.62], [6.84, 1.32, 13.54], [4.56, 2.63, 14.55], [4.56, 0.0, 16.18], [6.84, 1.32, 17.82], [4.56, 2.63, 18.83], [6.84, 1.32, 20.74], [4.56, 2.63, 21.75], [4.56, 0.0, 23.39], [6.84, 1.32, 25.03], [4.56, 2.63, 26.03], [6.84, 1.32, 27.95], [4.55, 2.61, 29.01], [0.19, 7.78, 30.26], [6.81, 1.3, 32.11], [4.21, 2.34, 32.17], [4.56, 5.27, 6.58], [2.28, 6.59, 7.29], [2.29, 3.95, 9.03], [4.56, 5.26, 10.62], [2.28, 6.58, 11.62], [4.56, 5.26, 13.54], [2.28, 6.58, 14.55], [2.28, 3.95, 16.18], [4.56, 5.26, 17.82], [2.28, 6.58, 18.83], [4.56, 5.26, 20.74], [2.28, 6.58, 21.75], [2.28, 3.95, 23.39], [4.56, 5.26, 25.03], [2.28, 6.58, 26.03], [4.56, 5.26, 27.95], [2.32, 6.55, 28.88], [1.54, 3.98, 31.12], [4.07, 5.23, 32.1], [1.84, 7.04, 34.16], [7.98, 1.74, 49.48], [6.51, 2.58, 48.61], [7.99, 0.05, 48.6], [0.32, 2.6, 48.61], [-2.7, 6.09, 47.26], [-1.15, 3.56, 47.26], [0.44, 0.85, 47.27], [0.34, 2.63, 45.96], [6.48, 2.58, 45.96], [8.01, 0.02, 45.96], [4.94, 7.01, 44.71], [7.98, 1.74, 44.69], [-1.09, 3.48, 43.44], [-2.66, 6.18, 43.44], [0.34, 0.83, 43.44], [6.46, 2.66, 42.11], [0.42, 2.6, 42.12], [7.94, -0.03, 42.11], [-2.66, 6.18, 40.79], [0.34, 0.84, 40.79], [-1.09, 3.48, 40.79], [7.98, 1.72, 39.52], [4.93, 7.02, 39.56], [6.48, 2.57, 38.28], [8.01, 0.02, 38.25], [0.34, 2.63, 38.29], [-2.67, 6.08, 36.99], [-1.17, 3.55, 37.0], [0.42, 0.87, 36.94], [0.3, 2.67, 35.65], [6.48, 2.6, 35.65], [7.98, 0.0, 35.5], [7.9, 1.8, 34.63], [3.42, 4.37, 49.48], [1.95, 5.21, 48.61], [3.43, 2.69, 48.6], [4.88, 5.23, 48.61], [6.42, 0.83, 47.26], [3.41, 6.19, 47.26], [5.0, 3.48, 47.27], [4.9, 5.26, 45.96], [1.92, 5.22, 45.96], [3.45, 2.66, 45.96], [4.94, 1.74, 44.71], [3.42, 4.38, 44.69], [3.47, 6.11, 43.44], [6.46, 0.92, 43.44], [4.9, 3.47, 43.44], [1.91, 5.3, 42.11], [4.98, 5.23, 42.12], [3.38, 2.6, 42.11], [6.46, 0.92, 40.79], [4.9, 3.47, 40.79], [3.47, 6.11, 40.79], [3.42, 4.37, 39.52], [4.94, 1.74, 39.56], [1.91, 5.21, 38.25], [3.46, 2.65, 38.28], [4.9, 5.26, 38.29], [6.43, 0.82, 36.96], [3.39, 6.17, 36.97], [5.01, 3.49, 36.98], [4.91, 5.28, 35.64], [1.94, 5.22, 35.49], [3.47, 2.63, 35.66], [3.54, 4.29, 34.68], [-1.14, 7.01, 49.48], [-2.61, 7.84, 48.61], [-1.13, 5.32, 48.6], [4.88, -0.03, 48.61], [1.86, 3.46, 47.26], [3.41, 0.93, 47.26], [0.44, 6.11, 47.27], [4.9, -0.0, 45.96], [-2.64, 7.85, 45.96], [-1.11, 5.29, 45.96], [0.38, 4.37, 44.71], [-1.14, 7.01, 44.69], [3.47, 0.85, 43.44], [1.9, 3.55, 43.44], [0.34, 6.1, 43.44], [1.91, 0.03, 42.11], [4.98, -0.04, 42.12], [-1.18, 5.24, 42.11], [1.9, 3.55, 40.79], [0.34, 6.1, 40.79], [3.47, 0.84, 40.79], [-1.14, 7.01, 39.52], [0.39, 4.38, 39.56], [1.91, -0.05, 38.28], [-1.1, 5.29, 38.29], [4.9, 0.01, 38.26], [1.88, 3.46, 36.96], [3.39, 0.91, 36.94], [0.42, 6.13, 36.98], [0.35, 7.84, 35.56], [-2.68, 7.81, 35.65], [-1.1, 5.3, 35.63], [-1.17, 7.02, 34.64]], "largest_force_eV_per_A": 0.071}, "notes_on_the_results": {"warnings": ["The joined cell has rearranged, moving an atom of Mg in Mg₃Sb₂ by 2.2 Å, and another search could end elsewhere."]}, "run_times": ["structure search with the learned potential PET-MAD and D3 (179 atoms): 412 s on 16 vCPUs (AMD EPYC).", "r²SCAN+rVV10 potentials and edges of a bulk crystal in our DFT code (5 atoms): 9 s on 16 vCPUs (AMD EPYC).", "HSE06 band edges of a bulk crystal in our DFT code (5 atoms): 8 s on 16 vCPUs (AMD EPYC).", "r²SCAN+rVV10 relaxation of a slab in our DFT code, 3 runs (99 to 179 atoms): 473 to 5,151 s each on 16 vCPUs (Intel Xeon).", "r²SCAN+rVV10 single point of a slab in our DFT code (179 atoms): 765 s on 60 vCPUs (AMD EPYC).", "r²SCAN+rVV10 relaxation of a slab in our DFT code (80 atoms): 50 s on 16 vCPUs (AMD EPYC).", "r²SCAN+rVV10 single point of a slab in our DFT code (80 atoms): 121 s on 16 vCPUs (Intel Xeon).", "r²SCAN+rVV10 single point of a slab in our DFT code (99 atoms): 394 s on 16 vCPUs (Intel Xeon)."]}